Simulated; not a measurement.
{"reaction": "WCp2 + Cl2 → WCp2Cl2", "what": "Oxidative addition in the gas: the metal inserts into the Cl–Cl bond of Cl2.", "abbreviations": {"Cp": "cyclopentadienyl, C5H5"}, "about": "One reaction of two uncharged molecules in the gas. The first is a precursor for atomic layer or chemical vapour deposition, a fragment of one or the product of its earlier exchanges, and the other a co-reactant, etchant, by-product or radical that it may meet. Such reactions run where doses overlap, and are only analogues of those on a surface. The reaction was listed by rule, so the same pair may react faster in another way, and its molecules may never have been made. Each is taken as a monomer, though some, such as BH3 and many of Al's, dimerise. Formulas show which atoms are joined, and no multiple bonds.", "method": {"program": "PySCF 2.15.1, in Gaussian basis sets with density fitting. Elements beyond Kr have scalar-relativistic core potentials, and lighter ones no relativity.", "search": "The learned potential OrbMol-v2 searched each molecule's shapes, conformers and spins. It sought the path from random guesses with the bonds half made, and by drawing the free molecules together, and followed each saddle down on both sides. Isomers of one complex are taken to interconvert freely.", "structures": "The lowest few forms of each molecule and the lowest path's saddles were relaxed in ωB97X-D3(BJ), in def2-TZVP with def2-SVP on C and H. So were that path's intermediates, and the reactants' complex and the deepest one where the potential binds them by over 34 kJ/mol, in one whole spin. That functional also gave the harmonic vibrations (by finite differences), the dipoles, the Mayer bond orders and the Hirshfeld charges, whose free atoms are spherical, spin-restricted Hartree–Fock ones.", "energies": "Single points on those structures in def2-TZVPD, with no counterpoise correction. ωB97M-V is the main method, and each molecule has the spin that is lowest in it. Open shells are unrestricted, and so is a singlet saddle, pair's complex or molecule with a partly filled d shell, where ωB97X-D3(BJ) finds that lower. Those states were tested for stability only in that functional, from which the others start. The d⁰ molecules of Cr, Ru and Os were tested too, unless a doubt says otherwise, but are taken as open shells only where all four functionals prefer that by 8 kJ/mol or more, since exact exchange favours it. Other singlet molecules are restricted and untested. r²SCAN has no exact exchange, and usually puts barriers too low. Spin–orbit coupling is left out, but for the levels of free O, OH and halogen atoms, which are from separate first-order PBE0 runs in our DFT code.", "thermal_terms": "Ideal gases at 1 bar, of rigid rotors with unscaled harmonic vibrations, each in one conformer. The entropy of modes under about 100 cm⁻¹ is damped by Grimme's formula. All the methods share these terms.", "rates": "Transition-state theory from the free reactants over each saddle, with Eckart's tunnelling. That is in series with their meeting, as hard spheres 5 Å across, and with the products' parting, by detailed balance with such a meeting (or for a single product, with its falling apart at kT/h). They're forward rates, in the limit of high pressure, with any complex in a steady state. An error of 10 kJ/mol changes one eightfold at 300 °C. The shared entropies' error can be tenfold too, and isn't in the spread."}, "known_errors": ["Against measurements on small molecules, ωB97M-V missed three of our five marks. Its reaction enthalpies are off by 7 kJ/mol on average (8%) in 27 cases with no transition metal, which passed, and by 20 (24%) in 14 with one, which missed. Its 16 rates of abstraction are off threefold on average, which passed. Its 12 other rates are off twentyfold, and their changes between like cases by 106%, which missed. The worst are its only two of transition metals: Ti(NMe2)4 with NH3 is ten million times too slow, for no known reason, and Fe(CO)4 with H2, which changes spin, 20,000 times too fast. Its 20 activation energies are off by 7 kJ/mol (42%), which missed. In that order CCSD(T), which lacks that Ti case, is off by 6%, 16%, elevenfold, eightfold and 21%. Four more cases have no calculated rate. Nearly all the rates are of silanes and germanes, and none is of Mo, W, Ru, Rh or Ir, nor of an exchange between centres, a silylation, an addition to an oxo or a transfer of O.", "In 47 random cases with a rate, most of them small, a separate search from other random starts gave one over ten times higher in 1 (2%), by 300,000 times, and over ten times lower in 2.", "DFT refines only the potential's lowest saddle for a stage, unless that fails. "], "molecules": {"WCp2": {"spin": "triplet", "other_spins_over_it_kJ_mol": {"singlet, as one determinant that mixes spins (⟨S²⟩ is 0.99 in ωB97M-V), so the pure spin's gap can be twice this": {"ωB97M-V": 17.7, "PW6B95-D3(BJ)": 16.2, "PBE0-D3(BJ)": 18.0, "r²SCAN-D4": 18.8}}, "charges_e": ["W +0.20"], "dipole_D": 0.37, "symmetry_number": 10}, "Cl2": {"spin": "singlet", "reacting_bonds": ["Cl–Cl 1.98 Å, order 1.10"], "charges_e": ["Cl -0.00"], "dipole_D": 0.0, "symmetry_number": 2}, "WCp2Cl2": {"spin": "singlet", "reacting_bonds": ["W–Cl 2.44 Å, order 0.88"], "charges_e": ["W +0.34"], "dipole_D": 6.63, "symmetry_number": 2}}, "the_parted_bond_in_the_product": "Cl–Cl 3.19 Å, order 0.00", "reaction_enthalpy_at_298_K_kJ_mol": {"ωB97M-V": -443.9, "PW6B95-D3(BJ)": -455.2, "PBE0-D3(BJ)": -442.4, "r²SCAN-D4": -452.3, "range": "12.8 kJ/mol, 3% of their mean size", "signs": "agree"}, "of_which_zero_point_kJ_mol": 16.0, "reaction_entropy_at_298_K_J_mol_K": -174.4, "ωB97M-V_reaction_free_energy_at_1_bar_kJ_mol": {"100 °C": -379.0, "200 °C": -361.9, "300 °C": -344.9, "400 °C": -328.1}, "paths": [{"whole_spin": "singlet", "tries": 192, "path": "The lowest that one search found. A lower one may exist.", "another_search": "Those tries were in two searches, of which the other gave a path that DFT didn't confirm whole.", "stages": [{"saddle_between": "the reactants' complex and the product, by descents in DFT", "imaginary_mode_cm-1": "30i", "enthalpy_over_the_free_reactants_at_298_K_kJ_mol": {"ωB97M-V": 7.8, "PW6B95-D3(BJ)": 5.1, "PBE0-D3(BJ)": 7.7, "r²SCAN-D4": 6.4, "range": "2.7 kJ/mol, of values near zero", "signs": "agree"}, "of_which_zero_point_kJ_mol": 1.7, "entropy_at_298_K_J_mol_K": -126.6, "parting": ["Cl–Cl 1.98 Å, order 1.09"], "forming": ["W–Cl 5.00 Å, order 0.00", "W–Cl 3.92 Å, order 0.02"], "charge_on_the_first_reactants_atoms_e": -0.05, "structure_Å": "W 0.00 0.00 0.00; C -1.74 -1.00 1.15; H -2.40 -0.46 1.84; C -1.92 -1.12 -0.27; H -2.78 -0.76 -0.84; C -0.83 -1.92 -0.77; H -0.71 -2.28 -1.80; C 0.00 -2.27 0.34; H 0.90 -2.89 0.31; C -0.57 -1.71 1.52; H -0.15 -1.77 2.52; C 1.60 1.63 0.58; H 2.10 1.65 1.55; C 2.04 0.90 -0.56; H 2.96 0.32 -0.63; C 1.08 1.10 -1.62; H 1.18 0.74 -2.64; C 0.04 1.95 -1.10; H -0.79 2.37 -1.67; C 0.37 2.27 0.26; H -0.21 2.90 0.93; Cl -3.75 2.35 2.33; Cl -3.23 2.18 0.43"}]}, {"whole_spin": "triplet", "tries": 208, "path": "The lowest found. A lower one may exist.", "stages": [{"imaginary_mode_cm-1": "24i", "enthalpy_over_the_free_reactants_at_298_K_kJ_mol": {"ωB97M-V": -9.9, "PW6B95-D3(BJ)": -11.6, "PBE0-D3(BJ)": -10.4, "r²SCAN-D4": -14.6, "range": "4.7 kJ/mol, 40% of their mean size", "signs": "agree"}, "of_which_zero_point_kJ_mol": 1.3, "entropy_at_298_K_J_mol_K": -116.4, "parting": ["Cl–Cl 1.98 Å, order 1.09"], "forming": ["W–Cl 5.18 Å, order 0.00", "W–Cl 3.96 Å, order 0.02"], "charge_on_the_first_reactants_atoms_e": -0.05, "spin_on_them": 1.99, "structure_Å": "W 0.00 0.00 0.00; C -1.77 -1.07 1.08; H -2.55 -0.53 1.62; C -1.82 -1.44 -0.29; H -2.64 -1.23 -0.97; C -0.60 -2.10 -0.62; H -0.36 -2.55 -1.58; C 0.22 -2.15 0.57; H 1.17 -2.66 0.67; C -0.52 -1.49 1.62; H -0.20 -1.40 2.66; C 1.28 1.70 0.77; H 1.58 1.81 1.81; C 1.99 0.97 -0.25; H 2.94 0.46 -0.13; C 1.27 1.15 -1.49; H 1.57 0.79 -2.47; C 0.14 1.99 -1.22; H -0.61 2.30 -1.95; C 0.15 2.32 0.16; H -0.60 2.93 0.67; Cl 3.55 -3.58 -1.19; Cl 2.65 -2.06 -2.09"}], "lowest_complexes_found": [{"what": "the reactants' complex", "enthalpy_over_the_free_reactants_at_298_K_kJ_mol": {"ωB97M-V": -9.0, "PW6B95-D3(BJ)": -10.3, "PBE0-D3(BJ)": -8.6, "r²SCAN-D4": -11.5, "range": "2.9 kJ/mol, 29% of their mean size", "signs": "agree"}, "entropy_at_298_K_J_mol_K": -111.6, "parting": ["Cl–Cl 1.98 Å, order 1.10"], "forming": ["W–Cl 4.06 Å, order 0.00", "W–Cl 4.53 Å, order 0.00"], "charge_on_the_first_reactants_atoms_e": -0.07, "spin_on_them": 1.99}]}], "rates": {"whole_spin": "triplet", "°C": [100, 200, 300, 400], "log10_rate_constant_cm3_per_molecule_and_s": {"ωB97M-V": [-11.3, -11.5, -11.7, -11.8], "PW6B95-D3(BJ)": [-11.0, -11.3, -11.5, -11.6], "PBE0-D3(BJ)": [-11.2, -11.5, -11.6, -11.7], "r²SCAN-D4": [-10.6, -11.0, -11.2, -11.4], "range": [0.7, 0.5, 0.5, 0.4]}, "ωB97M-V_log10_chance_per_collision": [-1.7, -2.0, -2.2, -2.4], "ωB97M-V_limited_at_300_°C_by": "a saddle", "ωB97M-V_tunnelling_factor_at_the_highest_saddle": [1.0, 1.0, 1.0, 1.0]}, "doubts": ["A single product has to lose its energy in collisions, so at a reactor's low pressure the rate can be far lower, or the product may fall apart in another way.", "An open 5d shell has strong spin–orbit coupling, which is left out, and can move these energies by tens of kJ/mol.", "Some of these results are doubtful; see the notes after them."], "notes_on_the_results": {"doubts": ["The singlet saddle mixes spins (⟨S²⟩ is 0.99 in ωB97M-V, for 0), so one determinant describes it poorly, and nothing was projected out.", "The rate is the triplet path's, which the products in their lowest spins can reach only by a change of spin. That crossing wasn't calculated, and can make it far slower, unless they can first form in that spin at little cost.", "Its highest saddle lies below the free reactants in electronic energy, where transition-state theory overstates the rate. No barrier was sought on the way into the complex before it."]}, "run_times": ["search over shapes, conformers and spins, with the learned potential OrbMol-v2, 3 runs (2 to 23 atoms): 12 to 312 s each on 4 vCPUs (AMD EPYC, Intel Xeon).", "ωB97X-D3(BJ) relaxations and vibrations, and single points in four functionals, in PySCF (21 atoms): 5,001 s on 8 vCPUs (AMD EPYC).", "ωB97X-D3(BJ) relaxations and vibrations, and single points in four functionals, in PySCF (2 atoms): 15 s on 4 vCPUs (Intel Xeon).", "ωB97X-D3(BJ) relaxations and vibrations, and single points in four functionals, in PySCF (23 atoms): 4,325 s on 16 vCPUs (AMD EPYC).", "search for a reaction's path, with the learned potential OrbMol-v2, 4 runs (23 atoms): 833 to 1,304 s each on 16 vCPUs (AMD EPYC).", "ωB97X-D3(BJ) saddle search and vibrations, and single points in four functionals, in PySCF, 2 runs (23 atoms): 12,215 to 15,079 s each on 16 vCPUs (AMD EPYC, Intel Xeon).", "ωB97X-D3(BJ) single points along a path, and a saddle search from its top, in PySCF (23 atoms): 15,067 s on 16 vCPUs (AMD EPYC).", "ωB97X-D3(BJ) relaxation of a complex, its vibrations, and single points in four functionals, in PySCF (23 atoms): 5,497 s on 16 vCPUs (Intel Xeon)."]}